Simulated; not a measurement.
{"formula": "Ra2AgBr6", "space_group": "P2_1/c", "property": "magnetic ground state among collinear orders", "method": {"name": "r²SCAN+rVV10", "program": "dft", "known_error": "On insulators without a U in our tests, it told rightly whether a magnet has a net moment or is an antiferromagnet in 124 of 135, missed measured ordered moments by 0.4 μB on average, and gave an order to 9 of 22 that really have none."}, "notes": ["The moments are spins alone, and a site's is that within a sphere whose radius is about 0.4 of its atom's shortest bond.", "A label such as Br1 counts that element's sites, in the structure's order.", "The values with spin–orbit coupling rest on a further run, with no atom moved and the spins started along c. All the others leave it out.", "Nearly all the compounds of Ra from which the hull is built are copies of like elements' compounds, so a missing competing phase is likelier than usual.", "Without a U, the gap in r²SCAN+rVV10 of a compound with moments on an open d shell can be several times too narrow."], "caution": "Some of these results are doubtful; see the notes after them.", "structure": {"cell": {"a": 6.804, "b": 8.811, "c": 12.185, "beta": 123.11}, "sites": [["Ag", "2a", 0, 0, 0], ["Ra", "4e", 0.2961, 0.1133, 0.7381], ["Br", "4e", 0.1707, 0.0104, 0.2503], ["Br", "4e", 0.2203, 0.6825, 0.0471], ["Br", "4e", 0.3683, 0.1589, 0.0405]], "relaxed_in": "r²SCAN+rVV10", "starting_structure": "a guess, made by putting other elements into another crystal's structure, with its cell estimated from like compounds, by learned potentials and a fit to DFT's volumes"}, "values": {"magnetic_order": "ferromagnetic", "kind_of_order_is_decided_in_this_method": false, "net_moment_μB_per_formula_unit": 1.0, "magnetisation_T": 0.038, "site_moments_μB": {"Ag": 0.3, "Br1": 0.13, "Br3": 0.12}, "with_spin_orbit": {"sizes_of_spin_moments_μB": {"Ag": 0.3}, "net_spin_moment_μB_per_formula_unit": 0.99}, "without_it_on_the_same_k_points": {"sizes_of_spin_moments_μB": {"Ag": 0.3}, "net_spin_moment_μB_per_formula_unit": 1.0}, "list_of_orders": [{"order": "spins opposed in all of the Ag–Ag pairs at 6.80 Å and all at 7.52 Å", "energy_meV_per_magnetic_atom": -0.1}, {"order": "parallel spins", "energy_meV_per_magnetic_atom": 0}, {"order": "spins opposed in none of the Ag–Ag pairs at 6.80 Å and half at 7.52 Å", "energy_meV_per_magnetic_atom": 0.2}, {"order": "spins opposed in all of the Ag–Ag pairs at 6.80 Å and none at 7.52 Å", "energy_meV_per_magnetic_atom": 0.3}]}, "ground_state": {"method": "r²SCAN+rVV10", "program": "dft", "energy_above_hull_meV_per_atom": 13}, "notes_on_the_results": {"notes": ["By their coarse meshes of k-points, the list's energies can be several meV off.", "The lowest orders that were compared lie within 1 meV per magnetic atom of each other, so in this method the crystal would order only below about 10 K, if at all, unless other pairs of spins couple more strongly.", "The magnetic order is undecided, since the lowest states are too close to rank with confidence. One of them has opposed spins and no net moment, and the values are for another.", "No state is clearly lower than this one, of those found from seven collinear starts. The list's distances and energies, per Ag, are from rougher runs with fewer k-points, on the structure relaxed from parallel spins. With the full k-points, and relaxed only where that promised a gain, the best other state lies 0.2 meV per Ag lower. That is so slight that parallel spins are shown by convention. The gap depends on the order: in r²SCAN+rVV10 and on the same k-points, another state, with opposed spins and no net moment, has a gap that is 0.10 eV wider. The list leaves out further states, from +0.7 up."]}}